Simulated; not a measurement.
{"formula": "YSc4Si4", "space_group": "P2_12_12_1", "property": "orbital make-up of the electronic states", "method": {"name": "r²SCAN, with Löwdin's projections of the states", "program": "our DFT code", "known_error": "In our tests on 61 crystals, our DFT code and VASP agreed within 0.05 eV on a centre and 1 point on a share nine times in ten, but another choice of orbitals often changes a share by 10 to 60% of itself, and typically moves a centre by 0.1 eV, or by 0.3 for an early metal's d and 0.7 for a metal's p."}, "notes": ["Our DFT code projects the states on free atoms' orbitals, made orthogonal by Löwdin's method, and our own script averages over energy, so counts and shares are approximate.", "A shell's centre is the mean energy of the middle 80% of its filled states, over all its element's atoms, and its marks are the means around their 10% and 90% points. Its count includes its share of the bonds, so a formally empty shell has one too.", "Energies are from the Fermi level, and states are counted down to −17 eV. A shell may have gaps between its marks, so its centre is a mean and needn't be a level. Weight in a distant band can pull a mark far out, and the centre too.", "Densities of states are of both spins, and are converged to about 5%, except beside narrow peaks and in dips. Those at the Fermi level are averaged over about 0.1 eV, so beside a steep edge they take in its tail.", "The rest of the states lies in shells that aren't named, such as most elements' outer s, or in no orbital, as between the atoms. Most metals' empty p shells aren't projected on, so their neighbours' counts and shares take in part of that weight.", "The d shells of Y and Sc are wide enough to take in part of the neighbours' states, so their weight in the filled states and at the Fermi level can be too high."], "caution": "The crystal's structure or ground state is in some doubt; see the notes after the results.", "structure": {"cell": {"a": 7.026, "b": 7.303, "c": 13.841}, "sites": [["Y", "4a", 0.2353, 0.1772, 0.1564], ["Sc", "4a", 0.0738, 0.6748, 0.8769], ["Sc", "4a", 0.0746, 0.6779, 0.1264], ["Sc", "4a", 0.0959, 0.5046, 0.5011], ["Sc", "4a", 0.2276, 0.1825, 0.8523], ["Si", "4a", 0.0268, 0.3698, 0.0014], ["Si", "4a", 0.0895, 0.4632, 0.7121], ["Si", "4a", 0.1045, 0.4737, 0.2924], ["Si", "4a", 0.2246, 0.1103, 0.4992]], "relaxed_in": "r²SCAN", "starting_structure": "a guess, made by putting other elements into another crystal's structure, and relaxing or resizing it with learned potentials"}, "values": {"filled_shells": {"Y 4d": {"electrons_per_atom": 2.2, "centre_eV": -2.39, "lower_mark_eV": -7.0, "upper_mark_eV": -0.3}, "Sc 3d": {"electrons_per_atom": 1.9, "centre_eV": -1.83, "lower_mark_eV": -5.6, "upper_mark_eV": -0.2}, "Si 3p": {"electrons_per_atom": 3.2, "centre_eV": -2.69, "lower_mark_eV": -5.3, "upper_mark_eV": -1.3}}, "states_at_the_fermi_level_per_eV_per_atom": 0.74, "mean_states_per_eV_per_atom_in_ranges_from_the_fermi_level": {"−1.5 to 0 eV": 0.48, "−0.3 to 0 eV": 0.74, "0 to 0.3 eV": 0.82, "0 to 1.5 eV": 0.62}, "shares_at_the_fermi_level_percent": {"Sc 3d": 67, "Y 4d": 14, "Si 3p": 11, "the rest": 9}, "states_at_the_fermi_level_per_eV_per_atom_of_its_element": {"Y 4d": 0.93, "Sc 3d": 1.11, "Si 3p": 0.18}}, "ground_state": {"method": "r²SCAN", "program": "our DFT code", "energy_above_hull_meV_per_atom": 15, "magnetic_order": "ferromagnetic", "kind_of_order_is_decided_in_this_method": false}, "notes_on_the_results": {"notes": ["Within 1.5 eV of the Fermi level the density of states, per eV and atom and averaged over about 0.1 eV, is highest (1.03) at the lower end of that range. Within 1.5 eV of the Fermi level it is lowest (0.049) at −0.75 eV.", "The remaining notes are on the crystal's structure and ground state.", "The magnetic order is undecided, since the lowest states are too close to rank with confidence. DFT often gives a metal weak moments that the real one lacks, so this one's may not be real."]}, "run_times": {"this_property": ["Our DFT code, r²SCAN single point with density of states (36 atoms, 75 k-points, 450-point k-mesh for the density of states, spin-polarised): 20 min on 16 vCPUs (Intel Xeon)."]}}